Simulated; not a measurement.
{"material": "P-3m1 Sb₂Te(0001) on Fm-3m Rb₂TeCl₆(111)", "family": "metals on semiconductors and insulators", "design": {"substrate": "Rb2TeCl6", "film": "Sb2Te", "fit": 1}, "method": "One abrupt interface between two stoichiometric slabs in vacuum, at 0 K, with the film strained to the substrate. Indices are on the axes of each space group's standard setting. Each crystal was relaxed beforehand in r²SCAN+rVV10 in VASP. The learned potential PET-MAD ranked its faces and endings, and with D3 chose the arrangement, and but for magnetic metals and some other magnets set the film's thinning and inner displacements and each slab's far face, which DFT holds as they are. r²SCAN+rVV10 in our DFT code (PAW, 480 eV, dipole correction) relaxed up to 6 Å on each side of the interface, and the same atoms of each slab alone, for up to three pairs of endings. The values are those of the pair with the highest work of separation less the cost of its two cuts, which is the potential's less what the bare slabs gain in DFT. Band edges are those of the unstrained bulk crystals in HSE06, plus any spin–orbit shift from r²SCAN in VASP, lined up by the atoms' potentials in each slab's middle, and followed to the interface along any field there.", "check_against_measurements": {"summary": "The barriers were compared with published measurements on 249 pairs, whatever face was measured and with a pair's two barriers related by its measured gap, and were 0.45 eV off for electrons and 0.53 for holes (root mean square), with the largest misses on wide gaps. Their differences between two substrates under one metal beat predicting none, though for electrons only narrowly without the gaps of over 5 eV, but those between two metals on one substrate didn't: they were 0.44 eV off against 0.38, though 70% of those measured at 0.2 eV or more had the right sign. The works were compared with those of 62 pairs, mostly from liquid drops on ceramics or glass and then raised by 28% (the median by which the solid metals' calculated surface energies exceed their liquids' measured surface tensions), and were 0.76 J/m² too high on average, most of all on nitrides, SiC and diamond, and their differences were worse than predicting none (1.04 against 0.54 J/m²). The dipole is unchecked. Where two metals' barriers were calculated to differ by 0.65 eV or more, the measured difference was typically a third of that, so a ranking of metals is the calculation's, and may not hold in real contacts. The 25 electron barriers that were calculated at 0.6 eV or less, with 1.5 eV or more for holes, were 0.5 eV too low on average. About a fifth of the library was added after this comparison: most of its magnets, ordered alloys and semimetals, every crystal of over 24 atoms, and those with Pr, Nd or a noble gas. Eleven electron barriers with those metals, seven of them Cr's, were then 0.77 eV off, or 0.43 without Cr on BN, which was 2.2 eV too low. Three more were stopped unfinished.", "properties": {"electron barrier": {"bar": "missed, with an error in a change of substrate of 0.63 eV, against a bar of 0.40 and 1.31 for predicting no change", "least_change_taken_as_resolved": "0.65 eV"}, "hole barrier": {"bar": "missed, with an error in a change of substrate of 0.80 eV, against a bar of 0.40 and 1.71 for predicting no change", "least_change_taken_as_resolved": "0.8 eV"}}, "failed": {"a barrier's change between two metals on one substrate": "an error of 0.44 eV, against a bar of 0.40 and 0.38 for predicting no change", "work of separation": "an error in a change of 1.04 J/m², against a bar of 0.45 and 0.54 for predicting no change"}}, "known_limit": "Against measurements of liquid metals on crystals with a gap, this method's works of separation did worse than predicting no change. They are those of ideal, clean faces, and can be many times the measured ones, above all on diamond, SiC and nitrides. Our DFT code often warns that a k-mesh, which is shifted off Γ, lacks the crystal's symmetry. For 107 bulk crystals with that warning, the HSE06 gaps were within 0.1 eV of VASP's. Its effect on the slabs is untested.", "warnings": ["Nothing tests whether the two crystals would react, or whether this interface could be grown. Other faces, endings or oxygen contents can give very different values."], "substrate": {"formula": "Rb2TeCl6", "space_group": "Fm-3m", "lattice_lengths_A": [10.144, 10.144, 10.144], "face": "(111)", "cells_in_the_ending": 1, "outer_planes_before_relaxing": "RbCl₃, Te at 1.5 Å, RbCl₃ at 2.9 Å", "hse06_gap_eV": 3.07, "r2scan_rvv10_gap_without_spin_orbit_coupling_eV": 2.66, "spin_orbit_coupling_included": true, "bare_ionisation_energy_eV": 6.5, "bare_electron_affinity_eV": 3.42}, "film": {"formula": "Sb2Te", "space_group": "P-3m1", "lattice_lengths_A": [4.316, 4.316, 17.768], "face": "(0001)", "cells_in_the_ending": 1, "outer_planes_before_relaxing": "Te, Sb at 1.7 Å", "note": "The lattice lengths are the unstrained crystal's, and the bare levels the strained film's.", "bare_work_function_eV": 3.98}, "fit": "3 cells of Sb₂Te(0001) on 1 of Rb₂TeCl₆(111), with [01-10] along [10-1], in 44.6 Å² and 63 atoms; the film is strained by −4.0% and −4.0% in the plane and +6.3% along its normal", "values": {"electron_barrier_eV": 0.41, "hole_barrier_eV": 2.66, "work_of_separation_J_per_m2": 0.22, "shortest_distance_across_A": 3.69, "interface_dipole_eV": 0.14}, "standard_errors": {"electron_barrier_eV": 0.03, "hole_barrier_eV": 0.03, "interface_dipole_eV": 0.04, "shortest_distance_across_A": 0.02}, "definitions": {"electron_barrier_eV": "The substrate's conduction edge less the Fermi level.", "hole_barrier_eV": "The Fermi level less the substrate's valence edge.", "work_of_separation_J_per_m2": "The energy to part the interface into two relaxed slabs, with the film still strained.", "shortest_distance_across_A": "The shortest distance between an atom of the substrate and one of the film.", "interface_dipole_eV": "How far joining raises the film's levels against the substrate's, from where a common vacuum level puts them.", "standard_errors": "Rough allowances for tied endings, a field in a slab, charge in r²SCAN's bands or a semimetal's gap on the k-mesh. They aren't statistical, and leave out the method's own error."}, "search": ["the learned potential PET-MAD, with D3's dispersion, relaxed 32 placings of 2 pairs of endings, and has a work of separation of 0.25 J/m² for this one", "Rb₂TeCl₆ ends, before relaxing and in one cell of its face, in RbCl₃, Te at 1.5 Å, RbCl₃ at 2.9 Å", "Sb₂Te ends, before relaxing and in one cell of its face, in Te, Sb at 1.7 Å"], "other_endings": ["in the same DFT with Sb₂Te ending in Sb, Sb at 1.5 Å, which ranks 0.01 J/m² behind: electron barrier 0.36 eV, hole barrier 2.72 eV, dipole +0.22 eV and work of separation 0.22 J/m² (its joined cell's furthest atom, of Rb, moved 0.35 Å)", "another pair of endings ties with the first, in this ranking or in the potential's alone, so its values could have come first"], "bonding": "shortest distance across 3.69 Å (Te–Rb, the film's atom first); contacts within 1.17 times their covalent radii and 0.7 Å of both atoms' shortest: Te–Rb 2.2 per nm² at 3.69 Å", "structure": {"cell_A": [[7.173, 0.0, 0.0], [-3.586, 6.212, 0.0], [0.0, 0.0, 53.76]], "symbols": "Cl Cl Cl Rb Te Rb Cl Cl Cl Cl Cl Cl Rb Te Rb Cl Cl Cl Cl Cl Cl Rb Te Rb Cl Cl Cl Cl Cl Cl Rb Te Rb Cl Cl Cl Sb Sb Sb Sb Te Sb Te Sb Te Sb Sb Sb Sb Te Sb Te Sb Te Sb Sb Sb Sb Te Sb Te Sb Te", "substrate_atoms": 36, "positions_from_the_learned_potential_A": [[5.35, 1.06, 6.96], [3.59, 4.11, 6.95], [1.83, 1.06, 6.96], [0.0, 4.14, 7.23], [0.01, 0.0, 8.37], [3.59, 2.07, 9.94], [-1.8, 5.18, 9.9], [0.0, 2.05, 9.9], [1.81, 5.18, 9.9], [1.79, 3.11, 12.84], [0.0, 6.21, 12.84], [-1.79, 3.11, 12.84], [3.59, 6.21, 12.84], [3.59, 2.07, 14.31], [-0.0, 4.14, 15.77], [5.38, 1.03, 15.77], [3.59, 4.14, 15.77], [1.79, 1.03, 15.77], [-1.8, 5.18, 18.7], [-0.0, 2.07, 18.7], [1.8, 5.18, 18.7], [3.59, 2.07, 18.7], [-0.0, 4.14, 20.16], [3.59, 6.21, 21.63], [1.8, 3.1, 21.63], [3.59, 0.0, 21.63], [5.38, 3.1, 21.63], [5.41, 1.0, 24.57], [3.61, 4.16, 24.58], [1.77, 1.02, 24.58], [-0.0, 4.16, 24.48], [-3.58, 6.2, 26.12], [3.61, 2.05, 27.16], [-1.74, 5.16, 27.55], [-0.01, 2.1, 27.53], [1.76, 5.13, 27.53], [-1.19, 6.15, 46.81], [4.79, 4.08, 45.22], [3.59, 6.15, 42.79], [-1.19, 6.15, 41.19], [4.79, 4.07, 38.4], [3.59, 6.14, 36.63], [-1.19, 6.15, 34.63], [-2.36, 4.1, 32.58], [3.6, 6.15, 30.83], [5.98, 2.01, 46.81], [1.2, 6.15, 45.22], [3.59, 2.01, 42.79], [5.98, 2.01, 41.19], [1.2, 6.14, 38.4], [3.59, 2.0, 36.63], [5.98, 2.0, 34.63], [1.22, 6.12, 32.57], [3.59, 2.01, 30.85], [2.4, 4.08, 46.81], [1.2, 2.01, 45.22], [0.0, 4.08, 42.79], [2.39, 4.08, 41.19], [1.2, 2.0, 38.4], [0.01, 4.07, 36.63], [2.4, 4.07, 34.63], [1.18, 2.0, 32.58], [0.01, 4.07, 30.8]], "relaxed_positions_A": [[5.35, 1.06, 6.96], [3.59, 4.11, 6.95], [1.83, 1.06, 6.96], [0.0, 4.14, 7.23], [0.01, 0.0, 8.37], [3.59, 2.07, 9.94], [-1.8, 5.18, 9.9], [0.0, 2.05, 9.9], [1.81, 5.18, 9.9], [1.79, 3.11, 12.84], [0.0, 6.21, 12.84], [-1.79, 3.11, 12.84], [3.59, 6.21, 12.84], [3.59, 2.07, 14.31], [0.0, 4.14, 15.77], [5.38, 1.03, 15.77], [3.59, 4.14, 15.77], [1.79, 1.03, 15.77], [-1.8, 5.18, 18.7], [0.0, 2.07, 18.7], [1.8, 5.18, 18.7], [3.59, 2.07, 18.7], [0.0, 4.14, 20.16], [3.59, 6.21, 21.63], [1.8, 3.1, 21.63], [3.59, 0.0, 21.63], [5.38, 3.1, 21.63], [5.4, 1.01, 24.55], [3.6, 4.15, 24.55], [1.78, 1.02, 24.55], [0.0, 4.14, 24.54], [-3.58, 6.2, 26.08], [3.6, 2.06, 27.16], [-1.75, 5.16, 27.5], [-0.01, 2.09, 27.5], [1.77, 5.14, 27.49], [-1.19, 6.15, 46.83], [4.79, 4.09, 45.23], [3.59, 6.16, 42.81], [-1.19, 6.16, 41.21], [4.79, 4.08, 38.42], [3.6, 6.15, 36.65], [-1.19, 6.15, 34.62], [-2.37, 4.1, 32.57], [3.59, 6.15, 30.83], [5.98, 2.01, 46.83], [1.2, 6.16, 45.23], [3.59, 2.01, 42.81], [5.98, 2.02, 41.21], [1.2, 6.15, 38.42], [3.6, 2.01, 36.65], [5.98, 2.01, 34.62], [1.22, 6.13, 32.57], [3.59, 2.01, 30.86], [2.4, 4.08, 46.83], [1.2, 2.01, 45.23], [0.01, 4.08, 42.81], [2.4, 4.09, 41.21], [1.2, 2.01, 38.42], [0.01, 4.08, 36.65], [2.4, 4.08, 34.62], [1.18, 2.01, 32.57], [0.01, 4.08, 30.82]], "largest_force_eV_per_A": 0.069}, "run_times": ["structure search with the learned potential PET-MAD and D3 (63 atoms): 123 s on 16 vCPUs (AMD EPYC).", "r²SCAN+rVV10 potentials and edges of a bulk crystal in our DFT code (9 atoms): 5 s on 16 vCPUs (AMD EPYC).", "HSE06 band edges of a bulk crystal in our DFT code (9 atoms): 7 s on 16 vCPUs (AMD EPYC).", "r²SCAN+rVV10 relaxation of a slab in our DFT code, 5 runs (27 to 63 atoms): 29 to 275 s each on 16 vCPUs (AMD EPYC, Intel Xeon).", "r²SCAN+rVV10 single point of a slab in our DFT code, 5 runs (27 to 63 atoms): 28 to 128 s each on 16 vCPUs (AMD EPYC, Intel Xeon)."]}